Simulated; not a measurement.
{"property": "capture of carriers at a defect's level", "host": "4H-SiC", "formula": "SiC", "space_group": "P6_3mc", "defect": "an interstitial Si", "symbol": "Si_i", "level": "(+2/+1)", "method": "Every value is calculated by DFT, and not measured, in a plane-wave PAW program. The cell has 160 sites, on r²SCAN's lattice. Each charge's start came from a search of many sites, shapes and spins in r²SCAN and HSE06. HSE06 relaxed those starts. To find two states that a downhill path joins, one charge's structure is then given the other charge and relaxed. There is no spin–orbit coupling, dispersion term, vibrational entropy or narrowing of the gap by vibrations.", "no_result_in_HSE06": "Si_i(+1) has a carrier that is spread over the cell. When the lowest Si_i(+2) was given an electron, a carrier stayed spread over the cell as it relaxed. No two localised states with their level in the gap were obtained. So it has no curves, which doesn't show that the real defect lacks this level.", "run_times": ["HSE06 relaxation and search for lower electronic states in the DFT code, 3 runs (161 atoms): 24 to 28 s each on one H200."]}